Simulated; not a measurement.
{"formula": "Ra2InRuO6", "space_group": "Fm-3m", "property": "magnetic ordering temperature, exchange couplings and magnons", "method": {"name": "r²SCAN linear response, with a classical Monte Carlo", "program": "The DFT code and UppASD 6.0.2", "known_error": "On insulators it came within a fifth of the measured ordering temperature for 10 of 16 in our first test, but within a quarter for only 3 of 11 in a second, where it gave 0.5 to 5 times the measured one."}, "notes": ["These values belong to the calculated collinear order, which may well not be the real one, and another order would have others.", "The spins are turned slightly, with all the electrons free to relax, and the energy is mapped on E = −Σ J e·e over pairs of unit vectors, so a positive J favours parallel spins.", "The response is on a k-mesh of 64 points, with 212 empty bands and a smearing of 0.05 eV.", "The model leaves out anisotropy, which can hold a collinear order against a small gain.", "The Curie–Weiss temperature is much rougher than an ordering temperature, and can have the wrong sign where couplings compete.", "A coupling's neighbours are the number of such pairs that an atom of its first site has, on average.", "With the same couplings, quantum spins S would have mean-field and Curie–Weiss temperatures (S + 1)/S times as large as these classical ones.", "The values leave out spin–orbit coupling.", "The remaining notes are on the crystal's structure and ground state.", "Nearly all the compounds of Ra from which the hull is built are copies of like elements' compounds, so a missing competing phase is likelier than usual.", "The magnetic orders were compared without spin–orbit coupling, which is strong on Ru, and can change which is lowest.", "r²SCAN can choose the wrong magnetic order, or give one to a crystal that really has none."], "caution": "Some of these results are doubtful; see the notes after them.", "structure": {"cell": {"a": 8.313}, "sites": [["Ra", "8c", 0.25, 0.25, 0.25], ["In", "4a", 0, 0, 0], ["Ru", "4b", 0.5, 0.5, 0.5], ["O", "24e", 0.2621, 0, 0]], "relaxed_in": "r²SCAN", "starting_structure": "a guess, made by putting other elements into another crystal's structure, with its cell estimated from like compounds, by learned potentials and a fit to DFT's volumes"}, "values": {"neel_temperature_K": null, "mean_field_temperature_K": null, "curie_weiss_temperature_K": -150, "model_keeps_the_order": false, "magnon_bandwidth_meV": null, "mean_spins_with_what_they_induce_μB": {"Ru": 2.93}, "chief_couplings": [{"pair": "Ru–Ru", "distance_Å": 5.88, "neighbours": 12, "spins": "67% opposed", "J_meV": -3.21}, {"pair": "Ru–Ru", "distance_Å": 8.31, "neighbours": 4, "spins": "parallel", "J_meV": -0.04}, {"pair": "Ru–Ru", "distance_Å": 8.31, "neighbours": 2, "spins": "parallel", "J_meV": -0.01}]}, "ground_state": {"method": "r²SCAN", "program": "dft", "energy_above_hull_meV_per_atom": 0, "magnetic_order": "antiferromagnetic"}, "notes_on_the_results": {"notes": ["In this calculation it is an insulator. The moment on O (0.13 μB) counts as induced, and not as a spin.", "All of one atom's couplings add up to: Ru +12.0 meV. In such a sum each counts as positive where it favours this order. The model fades them out between 7 and 14 Å, and each sum is of the faded ones, though the chief couplings are given whole. Pairs that the crystal's symmetry relates have different couplings in this order, which no Heisenberg model on a rigid lattice would give. The couplings are therefore averaged, and then add up to: Ru +12.7 meV. In the model, parallel spins lie 26 meV per spin above this order, with the structure held.", "Cooled in UppASD, the model ends in a spiral or canted state, 0.07 meV per spin below this order. That gain is 1.1% of the cooled state's energy. In that state the Ru–Ru pairs at 5.88 Å that are opposed in this order have a mean cosine of −0.50, and the Ru–Ru pairs at 5.88 Å that are parallel in this order have a mean cosine of 0.00. That is for the averaged couplings. With those that were calculated, a small turn lowers this order's energy.", "In a classical Monte Carlo (UppASD) the cooled state orders at 17 K, against 50 K in mean field. Since that state isn't the collinear order that was calculated, neither of its temperatures is given as a value. Couplings from small turns may not hold so far from the calculated order, so they suggest only that turning some spins would lower it.", "In our tests this response put near neighbours' couplings up to about 4 meV too far in favour of the order that it started from. With couplings as weak as these, that can decide whether the order is stable, and raise its temperature and its magnons' energies and speeds.", "The remaining notes are on the crystal's structure and ground state.", "Without a U, the gap in r²SCAN of a compound with moments on an open d shell can be several times too narrow."]}, "run_times": {"this_property": ["r²SCAN single point (20 atoms, 64 k-points, spin-polarised, light settings): 57 s on 4 vCPUs (Intel Xeon).", "r²SCAN single point with exchange couplings (20 atoms, 64 k-points, spin-polarised): 2.8 min on 16 vCPUs (Intel Xeon).", "UppASD, classical Heisenberg Monte Carlo temperature scan with the model's ground state (2 spins and 78 couplings per cell, supercells of some thousands of spins): 40 s on 16 vCPUs (Intel Xeon).", "Together these used 60 vCPU-minutes."]}}